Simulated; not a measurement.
{"formula": "FrRb2Br3", "space_group": "P-3m1", "property": "Bader charges", "method": {"name": "r²SCAN+rVV10, with Bader's analysis of the density", "program": "our DFT code", "known_error": "In our tests on over 100 crystals, our DFT code's and VASP's mean charges of an element differed by 0.01 e in the median, and by about 0.3 e at most, in perchlorates, where our DFT code's match a calculation with all the electrons."}, "notes": ["A Bader charge is not an oxidation state: in a salt it's usually smaller, and in an alloy it also counts how the atoms share the space.", "Our own script averages the atoms' charges, and gives any maximum of the density on a bond between two like atoms of a non-metal or metalloid to those atoms.", "The values leave out spin–orbit coupling.", "The remaining notes are on the crystal's structure and ground state.", "Rough estimates, from structures that learned potentials relaxed, put some other structures of this formula higher, and DFT didn't calculate them.", "Nearly all the compounds of Fr from which the hull is built are copies of like elements' compounds, so a missing competing phase is likelier than usual.", "The gap of a halide in r²SCAN+rVV10 is typically 25 to 35% too narrow, by our tests.", "With spin–orbit coupling a gap in r²SCAN+rVV10 is usually too narrow, so it needn't be nearer the real one than the gap without."], "values": {"mean_charges_e": {"Fr": 0.84, "Rb": 0.84, "Br": -0.84}, "mean_basin_volumes_Å3": {"Fr": 45.5, "Rb": 30.0, "Br": 48.7}}, "structure": {"cell": {"a": 4.935, "c": 12.275}, "sites": [["Fr", "1a", 0, 0, 0], ["Rb", "2d", "1/3", "2/3", 0.3431], ["Br", "1b", 0, 0, 0.5], ["Br", "2d", "1/3", "2/3", 0.8135]], "relaxed_in": "r²SCAN+rVV10", "starting_structure": "a guess, made by putting other elements into another crystal's structure, with its cell estimated from like compounds, by learned potentials and a fit to DFT's volumes"}, "ground_state": {"method": "r²SCAN+rVV10", "program": "our DFT code", "energy_above_hull_meV_per_atom": 24, "magnetic_order": "none"}, "notes_on_the_results": {"notes": ["The basins leave out 3% of the cell, where the density is under 0.001 electrons per bohr³."]}, "run_times": {"this_property": ["Our DFT code, r²SCAN+rVV10 single point with Bader charges (6 atoms, 144 k-points): 24 s on 4 vCPUs (Intel Xeon)."]}}